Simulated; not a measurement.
{"subject": "Diffusion of the Al interstitial along the Σ5 (210)[001] symmetric tilt boundary of NiAl (CsCl type)", "series": ["Interstitials diffusing along the Σ5 (210)[001] symmetric tilt boundary of NiAl (CsCl type), in which the moving element changes", "Diffusion of the Al interstitial along grain boundaries of NiAl (CsCl type), in which the boundary changes"], "method": "Plane-wave PAW r²SCAN, at a cutoff of 480 eV, with no spin–orbit coupling, zero-point energy, tunnelling or entropy. The periodic cell has 176 sites and one defect, 8.6 Å from its images. Its size is fixed, as are the atoms at its second boundary, 14.4 Å away. The perfect crystal's cell has 128 sites, and meshes that are about as dense. A learned potential proposed the defect's forms and the hops between them, some of several atoms at once, within about 4.5 Å of the boundary. An optimiser of ours then relaxed on r²SCAN's forces the forms that might be lowest, and the forms and saddles of the lowest routes, aiming at 0.03 eV/Å, on 5 k-points and with a Gaussian smearing of 0.25 eV. Those runs had no spin. Hops in which atoms pass from site to site in a ring round the cell, or that take an antisite about half its width from the rest of the defect, were left out. Each relaxed hop was traced from end to end, in steps that move no atom by more than about 1 Å, so a short one may have no points but its ends and its top. No frequencies were calculated. Each energy is a single point on 27 k-points, with a search for lower electronic states, extrapolated from a smearing of 0.15 eV. There the program solves a few k-points and interpolates to the rest, and the search's trials take a coarser mesh. The other methods are such single points on r²SCAN's deciding structures, on 27 k-points, scaled to their own volume of NiAl: PBEsol (360 eV, lengths × 0.9993) and RPBE (360 eV, lengths × 1.0186). Lengths, charges and moments are r²SCAN's. A route is a chain of hops that carries the defect on without end, at least partly along the named direction, and its migration barrier is its highest point over that defect's lowest form. Forms with Al on the other element's site, beside an extra atom of that, were sought too, and a barrier counts from one if it's lowest. Hops to them weren't sought systematically, though any that turned up count, and that atom wasn't followed away. The clean boundary has the crystal's composition, and a strongly bound defect may mean that a real one doesn't. Each migration barrier counts from the lowest state in its own cell, so where the boundary binds the mover it can have a higher one than the crystal and still carry more.", "known_errors": "In random cases without a gap, a second search, twice as hard and on another potential, changed the easiest direction's value by 0.03 eV on average (2% of the mean value), and by over 0.1 eV in 4 of 32, and the other direction's by 0.02 eV on average (1% of the mean value), and by over 0.1 eV in 3 of 32. In tests, mostly of metals' grain boundaries, a new search in a cell of about twice the area changed the easiest direction's value by 0.15 eV on average (8% of the mean value), and by over 0.1 eV in 7 of 12, and the other direction's by 0.13 eV on average (6% of the mean value), and by over 0.1 eV in 3 of 11. One ordered boundary or interface at 0 K isn't a real one, which is more disordered and has many routes.", "lab_check": "Too few measurements could be compared to pass or fail our migration barriers in conducting compounds. The mean error of r²SCAN was 1.56 eV for 3 loosely measured activation energies of guests in films of TiN (205% of their size, with all of ours too high). Such measurements disagree widely, and a film may have open gaps between its grains.", "clean_boundary": {"method": "r²SCAN", "crystal": "CsCl type", "sigma": 5, "disorientation_deg": 36.87, "energy_J_m2": 1.189, "excess_volume_A": 0.34, "work_of_separation_J_m2": 3.28, "roomiest_hole_radius_A": 1.98, "roomiest_hole_radius_in_the_bulk_A": 1.6, "repeat_in_coincidence_cells": 1, "found_by": "A search of 932 trials on interatomic potentials, ranked by the learned PET-MAD, varied the grains' slide, the boundary's number of atoms and its repeat, at the crystal's composition. r²SCAN relaxed the lowest candidates, and this is the lowest of those that ended soundly, or the simplest that ties with it."}, "doubts": ["Some of these results are doubtful; see the notes after them."], "in_the_perfect_crystal": [{"defect": "the Al interstitial", "searched": {"PET-MAD": {"starts": 152, "forms": 9, "paths": 242}, "r²SCAN": {"forms": 5, "paths": 5, "further_tops_looked_at": 36}}, "forms": [{"form": "A", "antisites": ["Al on Ni"], "atoms_between_sites": ["Ni", "Ni"], "Al_atom_farthest_off_a_site": {"neighbours_A": {"Ni": [2.25, 2.65, 2.68, 2.83, 2.87, 2.87], "Al": [2.57, 2.57, 2.58, 2.58, 2.66, 2.66, 2.79, 2.79]}, "next_atom_beyond_those_A": 3.77, "Voronoi_volume_A3": 12.4, "from_the_nearest_Al_site_A": 2.39, "Bader_charge_e": 0.84}, "host_atoms_well_off_their_sites": 3, "over_the_lowest_form_eV": {"r²SCAN": 0.0}}, {"form": "B", "atoms_between_sites": ["Al", "Al"], "Al_atom_farthest_off_a_site": {"neighbours_A": {"Ni": [2.16, 2.16, 2.53, 2.53, 2.53, 2.53], "Al": [2.24, 2.44, 2.44]}, "next_atom_beyond_those_A": 2.87, "Voronoi_volume_A3": 10.5, "from_the_nearest_Al_site_A": 1.12}, "host_atoms_well_off_their_sites": 2, "over_the_lowest_form_eV": {"r²SCAN": 0.22}}, {"form": "C", "antisites": ["Al on Ni"], "atoms_between_sites": ["Ni", "Ni"], "Al_atom_farthest_off_a_site": {"neighbours_A": {"Al": [2.56, 2.56, 2.63, 2.63, 2.63, 2.63, 2.7, 2.7], "Ni": [2.67, 2.67, 2.68, 2.94, 2.95, 2.95, 2.96]}, "next_atom_beyond_those_A": 4.06, "Voronoi_volume_A3": 13.0, "from_the_nearest_Al_site_A": 2.32}, "host_atoms_well_off_their_sites": 3, "over_the_lowest_form_eV": {"r²SCAN": 0.35}}, {"form": "D", "antisites": ["Al on Ni"], "atoms_between_sites": ["Ni", "Ni"], "Al_atom_farthest_off_a_site": {"neighbours_A": {"Al": [2.61, 2.61, 2.61, 2.61, 2.61, 2.61, 2.61, 2.61], "Ni": [2.76, 2.77, 2.79, 2.8, 2.84, 2.84]}, "next_atom_beyond_those_A": 4.05, "Voronoi_volume_A3": 12.8, "from_the_nearest_Al_site_A": 2.45, "Bader_charge_e": 0.05}, "host_atoms_well_off_their_sites": 3, "over_the_lowest_form_eV": {"r²SCAN": 0.42}}, {"form": "E", "antisites": ["Al on Ni"], "atoms_between_sites": ["Ni", "Ni"], "Al_atom_farthest_off_a_site": {"neighbours_A": {"Al": [2.6, 2.6, 2.6, 2.6, 2.61, 2.61, 2.61, 2.61], "Ni": [2.65, 2.65, 2.81, 2.81, 2.83, 2.84]}, "next_atom_beyond_those_A": 4.06, "Voronoi_volume_A3": 12.6, "from_the_nearest_Al_site_A": 2.48, "Bader_charge_e": 0.61}, "host_atoms_well_off_their_sites": 3, "over_the_lowest_form_eV": {"r²SCAN": 0.46}}], "main_hops": [{"hop": 1, "between_forms": ["B", "B"], "atoms_that_move_A": [["Al", 1.69], ["Al", 0.98], ["Al", 0.98]], "Al_at_the_top": {"neighbours_A": {"Ni": [2.07, 2.3, 2.37, 2.56], "Al": [2.27, 2.38, 2.58, 2.69]}, "next_atom_beyond_those_A": 2.73, "Voronoi_volume_A3": 10.9}, "top_over_its_two_ends_eV": {"r²SCAN": [0.15, 0.15]}, "top_over_the_lowest_form_eV": {"r²SCAN": 0.37}}], "lowest_route_in_any_direction": {"hops_in_a_repeat": 2, "repeat_A": 5.73, "highest_hop": 1, "migration_barrier_eV": {"r²SCAN": 0.37, "PBEsol": 0.33, "RPBE": 0.29}}}], "at_the_boundary": [{"defect": "the Al interstitial", "searched": {"PET-MAD": {"starts": 270, "forms": 39, "paths": 944}, "r²SCAN": {"forms": 15, "paths": 10, "further_tops_looked_at": 13}}, "forms": [{"form": "A", "atoms_between_sites": ["Al", "Al", "Al", "Al", "Al", "Ni"], "Al_atom_farthest_off_a_site": {"height_A": 0.15, "neighbours_A": {"Ni": [2.32, 2.32, 2.45, 2.54], "Al": [2.62, 2.62, 2.71, 2.72, 2.84, 2.84]}, "next_atom_beyond_those_A": 2.97, "Voronoi_volume_A3": 13.0, "from_the_nearest_Al_site_A": 1.84}, "host_atoms_well_off_their_sites": 4, "over_the_lowest_form_eV": {"r²SCAN": 0.0}}, {"form": "B", "antisites": ["Al on Ni"], "atoms_between_sites": ["Al", "Al", "Ni"], "Al_atom_farthest_off_a_site": {"height_A": 1.39, "neighbours_A": {"Ni": [2.35, 2.35, 2.51, 2.52, 2.97, 2.98, 2.98], "Al": [2.62, 2.62, 2.71, 2.71, 2.78, 2.78]}, "next_atom_beyond_those_A": 3.46, "Voronoi_volume_A3": 12.9, "from_the_nearest_Al_site_A": 2.24}, "host_atoms_well_off_their_sites": 2, "over_the_lowest_form_eV": {"r²SCAN": 0.03}}, {"form": "C", "antisites": ["Al on Ni"], "atoms_between_sites": ["Ni"], "Al_atom_farthest_off_a_site": {"height_A": 0.22, "neighbours_A": {"Ni": [2.32, 2.49, 2.56, 2.75, 2.84, 2.87, 2.91], "Al": [2.61, 2.63, 2.66, 2.67, 2.75, 2.89]}, "next_atom_beyond_those_A": 3.65, "Voronoi_volume_A3": 13.3, "from_the_nearest_Al_site_A": 2.44}, "host_atoms_well_off_their_sites": 2, "over_the_lowest_form_eV": {"r²SCAN": 0.08}}, {"form": "D", "antisites": ["Al on Ni"], "atoms_between_sites": ["Al", "Ni"], "Al_atom_farthest_off_a_site": {"height_A": 1.36, "neighbours_A": {"Ni": [2.32, 2.43, 2.6, 2.61, 2.74], "Al": [2.56, 2.56, 2.69, 2.71, 2.73, 2.84]}, "next_atom_beyond_those_A": 2.97, "Voronoi_volume_A3": 13.0, "from_the_nearest_Al_site_A": 2.06}, "host_atoms_well_off_their_sites": 3, "over_the_lowest_form_eV": {"r²SCAN": 0.1}}, {"form": "E", "antisites": ["Al on Ni"], "atoms_between_sites": ["Al", "Ni", "Ni", "Ni"], "Al_atom_farthest_off_a_site": {"height_A": 0.25, "neighbours_A": {"Ni": [2.32, 2.46, 2.48, 2.55, 2.69, 2.69, 2.74, 2.76], "Al": [2.53, 2.62, 2.68, 2.69, 2.92]}, "next_atom_beyond_those_A": 3.46, "Voronoi_volume_A3": 12.3, "from_the_nearest_Al_site_A": 2.38}, "host_atoms_well_off_their_sites": 4, "over_the_lowest_form_eV": {"r²SCAN": 0.13}}, {"form": "F", "antisites": ["Al on Ni"], "atoms_between_sites": ["Al", "Ni"], "Al_atom_farthest_off_a_site": {"height_A": 0.23, "neighbours_A": {"Ni": [2.33, 2.42, 2.68, 2.85, 2.87, 2.89], "Al": [2.6, 2.61, 2.62, 2.68, 2.72, 2.84]}, "next_atom_beyond_those_A": 3.34, "Voronoi_volume_A3": 13.6, "from_the_nearest_Al_site_A": 2.37, "Bader_charge_e": 1.06}, "host_atoms_well_off_their_sites": 3, "over_the_lowest_form_eV": {"r²SCAN": 0.24}}, {"form": "G", "antisites": ["Al on Ni"], "atoms_between_sites": ["Ni"], "Al_atom_farthest_off_a_site": {"height_A": 1.46, "neighbours_A": {"Ni": [2.28, 2.38, 2.39, 2.6, 2.69, 2.93, 2.94], "Al": [2.59, 2.6, 2.61, 2.62, 2.71, 2.71]}, "next_atom_beyond_those_A": 3.33, "Voronoi_volume_A3": 12.0, "from_the_nearest_Al_site_A": 2.36, "Bader_charge_e": 1.49}, "host_atoms_well_off_their_sites": 2, "over_the_lowest_form_eV": {"r²SCAN": 0.27}}, {"form": "H", "antisites": ["Al on Ni"], "atoms_between_sites": ["Ni"], "Al_atom_farthest_off_a_site": {"height_A": 0.25, "neighbours_A": {"Ni": [2.35, 2.39, 2.69, 2.71, 2.83, 2.87], "Al": [2.57, 2.6, 2.61, 2.69, 2.72, 2.85]}, "next_atom_beyond_those_A": 3.65, "Voronoi_volume_A3": 13.3, "from_the_nearest_Al_site_A": 2.42}, "host_atoms_well_off_their_sites": 2, "over_the_lowest_form_eV": {"r²SCAN": 0.28}}, {"form": "I", "antisites": ["Al on Ni"], "atoms_between_sites": ["Ni"], "Al_atom_farthest_off_a_site": {"height_A": 0.24, "neighbours_A": {"Ni": [2.33, 2.36, 2.44, 2.67, 2.79, 2.84, 3.03], "Al": [2.59, 2.61, 2.66, 2.68, 2.74, 2.79]}, "next_atom_beyond_those_A": 3.57, "Voronoi_volume_A3": 12.8, "from_the_nearest_Al_site_A": 2.34}, "host_atoms_well_off_their_sites": 2, "over_the_lowest_form_eV": {"r²SCAN": 0.3}}, {"form": "J", "atoms_between_sites": ["Al"], "Al_atom_farthest_off_a_site": {"height_A": 0.39, "neighbours_A": {"Ni": [2.24, 2.24, 2.3, 2.31, 2.32], "Al": [2.35, 2.35, 2.38, 2.7]}, "next_atom_beyond_those_A": 3.31, "Voronoi_volume_A3": 10.2, "from_the_nearest_Al_site_A": 1.91}, "host_atoms_well_off_their_sites": 1, "over_the_lowest_form_eV": {"r²SCAN": 0.73}}, {"form": "K", "atoms_between_sites": ["Al", "Al"], "Al_atom_farthest_off_a_site": {"height_A": 0.12, "neighbours_A": {"Al": [2.29, 2.35, 2.7, 2.77], "Ni": [2.31, 2.34, 2.41, 2.44, 2.59, 2.65]}, "next_atom_beyond_those_A": 3.31, "Voronoi_volume_A3": 12.0, "from_the_nearest_Al_site_A": 1.35}, "host_atoms_well_off_their_sites": 2, "over_the_lowest_form_eV": {"r²SCAN": 0.88}}, {"form": "L", "atoms_between_sites": ["Al", "Ni"], "Al_atom_farthest_off_a_site": {"height_A": 0.62, "neighbours_A": {"Ni": [2.25, 2.26, 2.32, 2.46, 2.52], "Al": [2.4, 2.4, 2.5, 2.7]}, "next_atom_beyond_those_A": 3.06, "Voronoi_volume_A3": 11.7, "from_the_nearest_Al_site_A": 1.82}, "host_atoms_well_off_their_sites": 2, "over_the_lowest_form_eV": {"r²SCAN": 0.89}}], "main_hops": [{"hop": 1, "between_forms": ["J", "K"], "atoms_that_move_A": [["Al", 1.19]], "Al_at_the_top": {"height_A": 0.45, "neighbours_A": {"Al": [2.35, 2.37], "Ni": [2.35, 2.38, 2.4]}, "next_atom_beyond_those_A": 2.67, "Voronoi_volume_A3": 13.1}, "top_over_its_two_ends_eV": {"r²SCAN": [0.19, 0.03]}, "top_over_the_lowest_form_eV": {"r²SCAN": 0.92}}, {"hop": 2, "between_forms": ["L", "J"], "atoms_that_move_A": [["Ni", 1.37]], "Ni_at_the_top": {"height_A": 1.03, "neighbours_A": {"Al": [2.24, 2.3, 2.33, 2.35, 2.54, 2.65], "Ni": [2.37, 2.67]}, "next_atom_beyond_those_A": 3.06, "Voronoi_volume_A3": 12.3}, "top_over_its_two_ends_eV": {"r²SCAN": [0.07, 0.24]}, "top_over_the_lowest_form_eV": {"r²SCAN": 0.96}}, {"hop": 3, "between_forms": ["J", "C"], "atoms_that_move_A": [["Ni", 2.59], ["Al", 2.29]], "Ni_at_the_top": {"height_A": 0.21, "neighbours_A": {"Al": [2.21, 2.22, 2.31, 2.38, 2.61], "Ni": [2.48, 2.65, 2.69]}, "next_atom_beyond_those_A": 2.93, "Voronoi_volume_A3": 12.1}, "top_over_its_two_ends_eV": {"r²SCAN": [0.41, 1.06]}, "top_over_the_lowest_form_eV": {"r²SCAN": 1.14}}, {"hop": 4, "between_forms": ["H", "I"], "atoms_that_move_A": [["Ni", 2.66], ["Ni", 2.43]], "Ni_at_the_top": {"height_A": 0.01, "neighbours_A": {"Al": [2.16, 2.29, 2.31], "Ni": [2.24, 2.42]}, "next_atom_beyond_those_A": 2.72, "Voronoi_volume_A3": 12.1}, "top_over_its_two_ends_eV": {"r²SCAN": [1.09, 1.07]}, "top_over_the_lowest_form_eV": {"r²SCAN": 1.37}}, {"hop": 5, "between_forms": ["I", "L"], "atoms_that_move_A": [["Al", 2.54], ["Al", 2.46], ["Ni", 2.31], ["Ni", 1.82]], "Al_at_the_top": {"height_A": 0.98, "neighbours_A": {"Ni": [2.21, 2.28, 2.53, 2.54], "Al": [2.42, 2.59, 2.66, 2.7]}, "next_atom_beyond_those_A": 2.92, "Voronoi_volume_A3": 13.2}, "top_over_its_two_ends_eV": {"r²SCAN": [1.48, 0.89]}, "top_over_the_lowest_form_eV": {"r²SCAN": 1.78}}], "lowest_route_along_[001]": {"hops_in_a_repeat": 3, "repeat_A": {"[001]": 2.86, "[1-20]": 0.0}, "highest_hop": 1, "migration_barrier_eV": {"r²SCAN": 0.92, "PBEsol": 0.96, "RPBE": 0.83}}, "lowest_route_along_[1-20]": {"hops_in_a_repeat": 5, "repeat_A": {"[001]": 0.0, "[1-20]": 6.4}, "highest_hop": 5, "migration_barrier_eV": {"r²SCAN": 1.78, "PBEsol": 1.74, "RPBE": 1.62}}}], "result": {"in the perfect crystal": {"migration_barrier_eV": {"r²SCAN": 0.37, "PBEsol": 0.33, "RPBE": 0.29}}, "along [001]": {"migration_barrier_eV": {"r²SCAN": 0.92, "PBEsol": 0.96, "RPBE": 0.83}}, "along [1-20]": {"migration_barrier_eV": {"r²SCAN": 1.78, "PBEsol": 1.74, "RPBE": 1.62}}, "segregation_energy_eV_negative_if_bound": {"r²SCAN": -3.92, "PBEsol": -3.84, "RPBE": -3.56}, "easiest_top_over_the_lowest_state_in_the_perfect_crystal_eV": {"r²SCAN": -3.0, "PBEsol": -2.88, "RPBE": -2.73}, "easiest_direction_less_the_perfect_crystal_eV": {"r²SCAN": 0.54, "PBEsol": 0.63, "RPBE": 0.54}, "agreement": "The methods agree on the sign. In r²SCAN, PBEsol and RPBE the migration barrier is higher along the boundary. They span 0.09 eV, or 14% of the largest.", "with_the_segregation_energy_counted": {"about": "That difference plus the segregation energy is the change in the activation energy of the flux that this defect carries, while it's dilute and in equilibrium with the perfect crystal. A strongly bound one soon fills its sites, and then gains less. Another defect may carry more.", "easiest_direction_less_the_perfect_crystal_eV": {"r²SCAN": -3.37, "PBEsol": -3.21, "RPBE": -3.02}, "agreement": "The methods agree on the sign. In r²SCAN, PBEsol and RPBE that flux has a lower activation energy along the boundary. They span 0.35 eV, or 10% of the largest."}, "log10_rates": {"about": "The common logarithm of (kT/h) exp(−E/kT), per second, with that migration barrier as E. The prefactor is assumed, and entropies and correlation are left out, so it may be off by a few powers of ten. It's for a defect that is already there.", "at_100_C": {"easiest direction": {"r²SCAN": 0.5, "PBEsol": -0.1, "RPBE": 1.7, "spread": 1.8}, "perfect crystal": {"r²SCAN": 7.9, "PBEsol": 8.4, "RPBE": 9.0, "spread": 1.1}}, "at_400_C": {"easiest direction": {"r²SCAN": 6.3, "PBEsol": 6.0, "RPBE": 6.9, "spread": 0.9}, "perfect crystal": {"r²SCAN": 10.4, "PBEsol": 10.7, "RPBE": 11.0, "spread": 0.6}}}}, "structures": {"of": "the Al interstitial, at the boundary, relaxed in r²SCAN", "cell_A": [[5.7275, 6.4036, 0.0], [-5.7275, 6.4036, 0.0], [0.0, 0.0, 28.8485]], "boundary_at_z_A": 14.42, "symbols": "Ni Ni Ni Ni Ni Ni Ni Ni Ni Ni Ni Ni Al Al Al Al Al Al Al Al Al Al Al Al Ni Ni Ni Ni Ni Ni Ni Ni Ni Ni Ni Ni Ni Ni Ni Ni Ni Ni Ni Ni Ni Ni Ni Ni Ni Ni Ni Ni Ni Ni Ni Ni Ni Ni Ni Ni Ni Ni Ni Ni Ni Ni Ni Ni Ni Ni Ni Ni Ni Ni Ni Ni Ni Ni Ni Ni Ni Ni Ni Ni Ni Ni Ni Ni Ni Ni Ni Ni Ni Ni Ni Ni Ni Ni Ni Ni Al Al Al Al Al Al Al Al Al Al Al Al Al Al Al Al Al Al Al Al Al Al Al Al Al Al Al Al Al Al Al Al Al Al Al Al Al Al Al Al Al Al Al Al Al Al Al Al Al Al Al Al Al Al Al Al Al Al Al Al Al Al Al Al Al Al Al Al Al Al Al Al Al Al Al Al Al", "lowest_form_A": [[-0.72, 12.58, 1.6], [-2.15, 10.45, 27.23], [-2.15, 6.72, 28.5], [2.15, 6.18, 1.6], [0.72, 4.04, 27.23], [0.72, 0.32, 28.5], [2.15, 12.58, 1.6], [0.72, 10.45, 27.23], [0.72, 6.72, 28.5], [5.01, 12.58, 1.6], [3.58, 10.45, 27.23], [3.58, 6.72, 28.5], [-2.15, 10.8, 0.75], [-2.15, 8.12, 1.89], [-0.72, 8.63, 28.1], [0.72, 4.4, 0.75], [0.72, 1.72, 1.89], [2.15, 2.23, 28.1], [0.72, 10.8, 0.75], [0.72, 8.12, 1.89], [2.15, 8.63, 28.1], [3.58, 10.8, 0.75], [3.58, 8.12, 1.89], [5.01, 8.63, 28.1], [-0.72, 10.03, 2.63], [-0.72, 7.54, 3.92], [-0.72, 11.33, 5.26], [-0.72, 8.78, 6.47], [-0.72, 12.65, 7.78], [-0.72, 10.11, 9.09], [-0.72, 7.56, 10.34], [-0.72, 11.36, 11.7], [-0.72, 8.76, 12.79], [-0.72, 12.64, 14.16], [-2.05, 5.96, 15.97], [-2.01, 9.13, 17.35], [-2.19, 11.66, 18.44], [-2.07, 7.82, 19.74], [-2.19, 10.42, 21.01], [-2.12, 6.54, 22.25], [-2.17, 9.1, 23.54], [-2.16, 11.69, 24.81], [-2.15, 7.9, 26.11], [2.15, 3.62, 2.63], [2.15, 1.14, 3.92], [2.15, 4.92, 5.26], [2.15, 2.37, 6.47], [2.16, 6.25, 7.79], [2.15, 3.73, 9.09], [2.08, 1.19, 10.3], [2.2, 4.97, 11.69], [2.13, 2.45, 12.94], [2.19, 6.3, 14.01], [0.97, 0.03, 16.12], [1.0, 2.48, 17.13], [0.65, 5.03, 18.34], [0.77, 1.33, 19.65], [0.68, 3.92, 20.92], [0.74, 0.11, 22.26], [0.7, 2.67, 23.52], [0.7, 5.3, 24.81], [0.71, 1.48, 26.11], [2.15, 10.03, 2.63], [2.14, 7.54, 3.91], [2.14, 11.33, 5.26], [2.14, 8.78, 6.47], [2.13, 12.66, 7.79], [2.14, 10.13, 9.09], [2.21, 7.59, 10.3], [2.09, 11.38, 11.69], [2.16, 8.86, 12.95], [2.09, 12.7, 14.01], [-0.72, 9.18, 15.16], [0.57, 9.13, 17.35], [0.75, 11.66, 18.44], [0.63, 7.82, 19.74], [0.75, 10.42, 21.01], [0.69, 6.54, 22.25], [0.73, 9.1, 23.54], [0.73, 11.69, 24.81], [0.72, 7.9, 26.11], [5.01, 10.03, 2.63], [5.01, 7.54, 3.92], [5.01, 11.33, 5.26], [5.01, 8.79, 6.46], [5.01, 12.66, 7.8], [5.01, 10.13, 9.07], [5.01, 7.62, 10.34], [5.01, 11.44, 11.69], [5.01, 9.01, 12.86], [6.34, 12.36, 15.97], [3.31, 6.43, 16.12], [3.29, 8.89, 17.13], [3.64, 11.43, 18.34], [3.52, 7.73, 19.65], [3.61, 10.33, 20.92], [3.55, 6.51, 22.26], [3.59, 9.07, 23.52], [3.59, 11.7, 24.81], [3.58, 7.89, 26.11], [-2.15, 11.96, 3.38], [-2.15, 9.42, 4.57], [-2.15, 6.87, 5.86], [-2.14, 10.71, 7.16], [-2.15, 8.18, 8.42], [-2.13, 12.04, 9.72], [-2.16, 9.48, 10.99], [-2.24, 6.94, 12.15], [-2.12, 10.69, 13.7], [-2.81, 8.18, 15.33], [-0.72, 11.14, 16.45], [-0.72, 7.08, 17.69], [-0.72, 9.81, 19.2], [-0.72, 12.3, 20.34], [-0.72, 8.49, 21.66], [-0.72, 11.03, 22.9], [-0.72, 7.21, 24.19], [-0.72, 9.77, 25.41], [-0.72, 12.36, 26.74], [0.72, 5.56, 3.38], [0.72, 3.02, 4.57], [0.71, 0.47, 5.86], [0.72, 4.32, 7.16], [0.7, 1.8, 8.39], [0.73, 5.64, 9.72], [0.72, 3.12, 10.99], [0.66, 0.55, 12.24], [0.74, 4.44, 13.66], [0.54, 1.88, 14.73], [2.24, 4.36, 16.38], [2.35, 0.66, 17.86], [2.17, 3.28, 19.1], [2.08, 5.86, 20.34], [2.15, 2.04, 21.61], [2.11, 4.62, 22.89], [2.15, 0.79, 24.18], [2.13, 3.36, 25.41], [2.14, 5.96, 26.74], [0.72, 11.96, 3.38], [0.71, 9.42, 4.57], [0.72, 6.87, 5.86], [0.71, 10.71, 7.16], [0.72, 8.18, 8.42], [0.7, 12.04, 9.72], [0.73, 9.48, 10.99], [0.81, 6.94, 12.14], [0.68, 10.69, 13.7], [1.37, 8.18, 15.33], [2.04, 10.76, 16.38], [1.94, 7.06, 17.86], [2.12, 9.69, 19.1], [2.21, 12.26, 20.34], [2.14, 8.44, 21.61], [2.18, 11.02, 22.89], [2.14, 7.19, 24.18], [2.16, 9.77, 25.41], [2.15, 12.36, 26.74], [3.58, 11.96, 3.38], [3.58, 9.43, 4.57], [3.58, 6.87, 5.86], [3.57, 10.72, 7.16], [3.59, 8.2, 8.39], [3.56, 12.04, 9.72], [3.56, 9.53, 10.99], [3.63, 6.95, 12.24], [3.55, 10.85, 13.67], [3.75, 8.29, 14.73], [5.01, 10.42, 16.36], [5.01, 7.18, 17.67], [5.01, 9.56, 19.0], [5.01, 12.24, 20.29], [5.01, 8.4, 21.59], [5.01, 11.01, 22.87], [5.01, 7.18, 24.17], [5.01, 9.76, 25.4], [5.01, 12.36, 26.74], [-0.72, 6.8, 14.27]], "top_of_the_easiest_route_A": [[-0.72, 12.58, 1.6], [-2.15, 10.45, 27.23], [-2.15, 6.72, 28.5], [2.15, 6.18, 1.6], [0.72, 4.04, 27.23], [0.72, 0.32, 28.5], [2.15, 12.58, 1.6], [0.72, 10.45, 27.23], [0.72, 6.72, 28.5], [5.01, 12.58, 1.6], [3.58, 10.45, 27.23], [3.58, 6.72, 28.5], [-2.15, 10.8, 0.75], [-2.15, 8.12, 1.89], [-0.72, 8.63, 28.1], [0.72, 4.4, 0.75], [0.72, 1.72, 1.89], [2.15, 2.23, 28.1], [0.72, 10.8, 0.75], [0.72, 8.12, 1.89], [2.15, 8.63, 28.1], [3.58, 10.8, 0.75], [3.58, 8.12, 1.89], [5.01, 8.63, 28.1], [-0.72, 10.02, 2.63], [-0.72, 7.52, 3.91], [-0.72, 11.3, 5.25], [-0.73, 8.73, 6.46], [-0.72, 12.62, 7.78], [-0.74, 10.04, 9.09], [-0.77, 7.47, 10.35], [-0.72, 11.27, 11.67], [-0.79, 8.74, 12.88], [-0.66, 12.48, 14.11], [-2.04, 6.43, 16.1], [-2.08, 9.18, 17.18], [-2.16, 11.68, 18.4], [-2.12, 7.89, 19.76], [-2.16, 10.45, 20.98], [-2.13, 6.58, 22.26], [-2.15, 9.13, 23.54], [-2.14, 11.71, 24.81], [-2.14, 7.9, 26.11], [2.14, 3.62, 2.63], [2.14, 1.12, 3.91], [2.14, 4.89, 5.25], [2.14, 2.34, 6.46], [2.13, 6.2, 7.78], [2.15, 3.66, 9.06], [2.12, 1.09, 10.33], [2.14, 4.92, 11.63], [2.05, 2.39, 12.92], [2.14, 6.2, 14.04], [0.86, 0.15, 16.1], [0.85, 2.68, 17.11], [0.71, 5.19, 18.37], [0.74, 1.43, 19.7], [0.71, 4.01, 20.93], [0.74, 0.15, 22.26], [0.71, 2.71, 23.53], [0.72, 5.31, 24.81], [0.72, 1.5, 26.11], [2.14, 10.02, 2.63], [2.14, 7.52, 3.92], [2.13, 11.29, 5.25], [2.12, 8.73, 6.47], [2.12, 12.6, 7.77], [2.1, 10.04, 9.07], [2.11, 7.49, 10.32], [2.1, 11.29, 11.66], [2.1, 8.75, 12.86], [2.1, 12.52, 14.07], [0.65, 6.46, 16.07], [0.61, 9.2, 17.24], [0.76, 11.66, 18.4], [0.73, 7.9, 19.74], [0.76, 10.44, 20.96], [0.72, 6.58, 22.26], [0.74, 9.12, 23.54], [0.73, 11.71, 24.81], [0.72, 7.9, 26.11], [5.01, 10.02, 2.64], [5.0, 7.52, 3.91], [5.0, 11.29, 5.25], [5.0, 8.74, 6.46], [4.98, 12.59, 7.77], [4.98, 10.07, 9.05], [5.02, 7.52, 10.31], [4.95, 11.33, 11.62], [5.06, 8.86, 12.72], [4.95, 12.57, 14.04], [3.49, 6.52, 16.1], [3.59, 9.05, 16.96], [3.65, 11.59, 18.38], [3.6, 7.83, 19.69], [3.62, 10.41, 20.91], [3.59, 6.55, 22.26], [3.6, 9.11, 23.53], [3.59, 11.72, 24.81], [3.59, 7.9, 26.11], [-2.15, 11.94, 3.38], [-2.15, 9.4, 4.56], [-2.16, 6.83, 5.85], [-2.15, 10.67, 7.15], [-2.17, 8.12, 8.41], [-2.15, 11.97, 9.69], [-2.19, 9.4, 10.99], [-2.22, 6.86, 12.26], [-2.18, 10.64, 13.65], [-0.7, 8.37, 15.28], [-0.69, 11.09, 16.36], [-0.7, 7.2, 17.9], [-0.72, 9.81, 19.12], [-0.7, 12.33, 20.33], [-0.7, 8.52, 21.64], [-0.7, 11.05, 22.89], [-0.71, 7.23, 24.18], [-0.71, 9.79, 25.41], [-0.71, 12.36, 26.74], [0.71, 5.54, 3.38], [0.71, 2.99, 4.57], [0.7, 0.43, 5.85], [0.7, 4.26, 7.15], [0.71, 1.73, 8.39], [0.69, 5.57, 9.7], [0.73, 3.04, 10.91], [0.68, 0.44, 12.25], [0.7, 4.36, 13.56], [2.57, 1.9, 15.24], [2.16, 4.58, 16.34], [2.24, 0.78, 17.88], [2.17, 3.36, 19.07], [2.14, 5.93, 20.33], [2.15, 2.09, 21.63], [2.14, 4.65, 22.89], [2.15, 0.82, 24.18], [2.15, 3.38, 25.41], [2.15, 5.96, 26.74], [0.71, 11.94, 3.38], [0.7, 9.4, 4.57], [0.7, 6.83, 5.85], [0.69, 10.66, 7.16], [0.68, 8.11, 8.41], [0.69, 11.96, 9.71], [0.67, 9.38, 10.98], [0.67, 6.85, 12.24], [0.69, 10.58, 13.65], [1.74, 8.46, 15.38], [2.18, 11.0, 16.39], [2.1, 7.21, 17.86], [2.19, 9.75, 19.02], [2.19, 12.32, 20.33], [2.18, 8.5, 21.62], [2.18, 11.05, 22.88], [2.16, 7.22, 24.18], [2.16, 9.78, 25.4], [2.15, 12.37, 26.74], [3.57, 11.94, 3.38], [3.57, 9.39, 4.57], [3.57, 6.83, 5.85], [3.55, 10.66, 7.15], [3.56, 8.13, 8.4], [3.53, 11.96, 9.7], [3.53, 9.41, 10.94], [3.73, 7.98, 14.34], [3.55, 10.66, 13.62], [5.96, 8.47, 14.88], [5.06, 10.88, 16.3], [5.04, 7.2, 17.78], [5.03, 9.7, 18.99], [5.03, 12.33, 20.33], [5.03, 8.48, 21.61], [5.02, 11.05, 22.87], [5.02, 7.21, 24.18], [5.01, 9.79, 25.4], [5.01, 12.37, 26.74], [3.58, 6.78, 12.13]]}, "notes_on_the_results": {"doubts": ["For the Al interstitial, at the boundary: its route along [1-20] passes a form with an atom on another element's site, and such routes weren't sought systematically.", "For the Al interstitial, at the boundary: its highest hop along [1-20] moves 4 atoms at once, by 9.1 Å in all, in a cell only 8.6 Å wide, so its barrier may depend on that width.", "For the Al interstitial, in the perfect crystal: its lowest form has an atom on another element's site, and might come apart."]}, "run_times": ["search for forms and paths on the learned potential PET-MAD (177 atoms): 6,235 s on 16 vCPUs (Intel Xeon).", "r²SCAN relaxations of forms, paths and saddles in the DFT code, 49 runs (129 to 177 atoms): 84 to 3,738 s each on 8 vCPUs (AMD EPYC, Intel Xeon).", "search for forms and paths on the learned potential PET-MAD, 19 runs (129 to 177 atoms): 4 to 4,792 s each on 8 vCPUs (AMD EPYC, Intel Xeon).", "r²SCAN single point, with a search for lower electronic states, in the DFT code, 17 runs (177 atoms): 631 to 2,436 s each on 16 vCPUs (AMD EPYC, Intel Xeon, Intel Xeon 6975P-C).", "PBEsol stresses of the perfect crystal, for its lattice, in the DFT code (2 atoms): 5 s on 16 vCPUs (AMD EPYC).", "PBEsol single point, with a search for lower electronic states, in the DFT code, 5 runs (177 atoms): 379 to 633 s each on 16 vCPUs (AMD EPYC, Intel Xeon, Intel Xeon 6975P-C).", "RPBE stresses of the perfect crystal, for its lattice, in the DFT code (2 atoms): 7 s on 16 vCPUs (AMD EPYC).", "RPBE single point, with a search for lower electronic states, in the DFT code, 5 runs (177 atoms): 326 to 1,301 s each on 16 vCPUs (AMD EPYC, Intel Xeon).", "r²SCAN single point, with a search for lower electronic states, in the DFT code, 8 runs (128 to 176 atoms): 28 to 52 s each on one H200.", "PBEsol single point, with a search for lower electronic states, in the DFT code, 4 runs (128 to 176 atoms): 16 to 26 s each on one H200.", "RPBE single point, with a search for lower electronic states, in the DFT code, 3 runs (129 to 176 atoms): 18 to 27 s each on one H200.", "RPBE single point, with a search for lower electronic states, in the DFT code (128 atoms): 18 s on one H100."]}